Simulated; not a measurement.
{"series": "Defects on a site of Ga in wurtzite GaN, at the charge 0", "what_changes": "the guest", "about": "These values are gathered from the members' own records, and the series may have further members that aren't given here. A pair of members is compared in the methods that have both. The methods disagree on it if two put it in opposite orders, each by more than any stated margin, and it's otherwise too close to tell if one is within that margin. Signs are counted likewise. A percentage is null where the mean size is within the margin. Agreement between methods doesn't show that they're right.", "quantities": [{"quantity": "the relaxation volume, in Å³", "methods_and_checks": ["Plane-wave PAW DFT, from supercells' stresses, with each method on its own lattice. Against measurements, and as a share of their mean size, HSE06 missed the volumes of 12 dopants in Si, Ge, GaAs and diamond by 20% on average, the pressure shifts of 16 levels in Si, Ge, GaAs and InP by 19%, and the traceless dipoles of 6 defects in Si and diamond by 26%, with every clear sign right. Most of those levels' shifts are largely the band's own. No other host was checked, and so no oxide or nitride."], "members": [{"member": "Ag on a site of Ga", "HSE06": 7.4, "DD-r²SCAN": 7.4, "r²SCAN": 7.2, "HSEsol": 6.8}, {"member": "Al on a site of Ga", "HSE06": -2.0, "DD-r²SCAN": -1.9, "r²SCAN": -2.0}, {"member": "As on a site of Ga", "HSE06": 5.8, "DD-r²SCAN": 5.8, "r²SCAN": 6.1}, {"member": "Au on a site of Ga", "HSE06": 7.7, "DD-r²SCAN": 7.7, "r²SCAN": 7.9}, {"member": "B on a site of Ga", "HSE06": -13.5, "DD-r²SCAN": -13.0, "r²SCAN": -13.2}, {"member": "Be on a site of Ga", "HSE06": -3.4, "DD-r²SCAN": -3.2, "r²SCAN": -4.1}, {"member": "Ca on a site of Ga", "HSE06": 11.4, "DD-r²SCAN": 11.3, "HSEsol": 10.8}, {"member": "Cd on a site of Ga", "HSE06": 8.7, "DD-r²SCAN": 8.7, "r²SCAN": 8.2}, {"member": "Co on a site of Ga", "HSE06": -0.1, "DD-r²SCAN": 0.1, "r²SCAN": -0.1}, {"member": "Cr on a site of Ga", "HSE06": 1.2, "DD-r²SCAN": 1.5, "r²SCAN": 1.2, "HSEsol": 1.1}, {"member": "Cu on a site of Ga", "HSE06": 0.3, "DD-r²SCAN": 0.2, "r²SCAN": 0.2}, {"member": "Fe on a site of Ga", "HSE06": 1.0, "DD-r²SCAN": 1.1, "r²SCAN": 0.9, "HSEsol": 0.9}, {"member": "Hg on a site of Ga", "HSE06": 9.9, "DD-r²SCAN": 10.0, "r²SCAN": 9.7}, {"member": "In on a site of Ga", "HSE06": 7.3, "DD-r²SCAN": 7.3, "r²SCAN": 7.5}, {"member": "Ir on a site of Ga", "HSE06": 4.6, "DD-r²SCAN": 4.9, "r²SCAN": 5.0}, {"member": "K on a site of Ga", "HSE06": 15.3, "DD-r²SCAN": 15.1, "r²SCAN": 14.8}, {"member": "Li on a site of Ga", "HSE06": 3.6, "DD-r²SCAN": 3.6, "r²SCAN": 1.7}, {"member": "Mg on a site of Ga", "HSE06": 2.9, "DD-r²SCAN": 2.9, "r²SCAN": 2.7}, {"member": "Mn on a site of Ga", "HSE06": 1.4, "DD-r²SCAN": 1.6, "r²SCAN": 1.3}, {"member": "N on a site of Ga", "HSE06": -6.3, "DD-r²SCAN": -6.0, "r²SCAN": -5.4}, {"member": "Na on a site of Ga", "HSE06": 8.9, "DD-r²SCAN": 8.7, "r²SCAN": 7.9}, {"member": "Nb on a site of Ga", "HSE06": 6.8, "DD-r²SCAN": 7.0, "HSEsol": 6.5}, {"member": "Ni on a site of Ga", "HSE06": -0.7, "DD-r²SCAN": -0.6, "r²SCAN": -0.7}, {"member": "Os on a site of Ga", "HSE06": 3.8, "DD-r²SCAN": 4.1, "HSEsol": 3.6}, {"member": "Pb on a site of Ga", "HSE06": 13.2, "DD-r²SCAN": 13.0, "r²SCAN": 14.0}, {"member": "Pd on a site of Ga", "HSE06": 5.3, "DD-r²SCAN": 5.4, "r²SCAN": 5.5}, {"member": "Pt on a site of Ga", "HSE06": 6.0, "DD-r²SCAN": 6.1, "r²SCAN": 6.2}, {"member": "Re on a site of Ga", "HSE06": 4.2, "DD-r²SCAN": 4.4, "HSEsol": 3.9}, {"member": "Rh on a site of Ga", "HSE06": 4.0, "DD-r²SCAN": 4.2, "r²SCAN": 4.3}, {"member": "Ru on a site of Ga", "HSE06": 3.4, "DD-r²SCAN": 3.6, "r²SCAN": 3.6}, {"member": "Sb on a site of Ga", "HSE06": 11.3, "DD-r²SCAN": 11.3, "HSEsol": 11.0}, {"member": "Sc on a site of Ga", "HSE06": 5.6, "DD-r²SCAN": 5.7, "r²SCAN": 5.6}, {"member": "Sr on a site of Ga", "HSE06": 15.4, "DD-r²SCAN": 15.4, "r²SCAN": 15.4}, {"member": "Tc on a site of Ga", "HSE06": 3.7, "DD-r²SCAN": 3.9, "r²SCAN": 3.9}, {"member": "Ti on a site of Ga", "HSE06": 3.4, "DD-r²SCAN": 3.6, "HSEsol": 3.3}, {"member": "Y on a site of Ga", "HSE06": 11.2, "DD-r²SCAN": 11.3, "r²SCAN": 11.4}, {"member": "Zn on a site of Ga", "HSE06": 2.2, "DD-r²SCAN": 2.3, "r²SCAN": 1.2}, {"member": "a vacancy of Ga", "HSE06": 3.1, "DD-r²SCAN": 2.7, "r²SCAN": 2.6}], "agreement": {"margin": 0.7, "all methods": {"on_each_member's_sign": {"agree": 35, "disagree": 0, "too_close_to_tell": 3}, "on_each_pair's_order": {"agree": 634, "disagree": 1, "too_close_to_tell": 68}}, "DD-r²SCAN against HSE06": {"on_each_member's_sign": {"agree": 35, "disagree": 0, "too_close_to_tell": 3}, "on_each_pair's_order": {"agree": 646, "disagree": 0, "too_close_to_tell": 57}, "mean_difference": 0.0842, "mean_absolute_difference_as_percent_of_the_mean_size": 2.5, "mean_absolute_difference_in_changes_between_members_as_percent_of_their_mean_size": 3.0}, "r²SCAN against HSE06": {"on_each_member's_sign": {"agree": 29, "disagree": 0, "too_close_to_tell": 3}, "on_each_pair's_order": {"agree": 452, "disagree": 0, "too_close_to_tell": 44}, "mean_difference": -0.0812, "mean_absolute_difference_as_percent_of_the_mean_size": 6.2, "mean_absolute_difference_in_changes_between_members_as_percent_of_their_mean_size": 8.4}, "HSEsol against HSE06": {"on_each_member's_sign": {"agree": 9, "disagree": 0}, "on_each_pair's_order": {"agree": 30, "disagree": 0, "too_close_to_tell": 6}, "mean_difference": -0.289, "mean_absolute_difference_as_percent_of_the_mean_size": 5.1, "mean_absolute_difference_in_changes_between_members_as_percent_of_their_mean_size": 4.8}}}]}